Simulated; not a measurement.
{"property": "binding of a point defect to a dislocation", "host": "Nb", "host_structure": "bcc", "dislocation": "1/2⟨111⟩ 71° mixed dislocation", "burgers_vector": "1/2⟨111⟩, 2.83 Å long", "line": "⟨111⟩", "glide_plane": "{110}", "defect": "interstitial H", "series": ["Interstitials at the 1/2⟨111⟩ 71° mixed dislocation in Nb, by defect", "Interstitial H at the dislocations of Nb, by dislocation", "Interstitial H at the 1/2⟨111⟩ 71° mixed dislocation in bcc elements, by host"], "definition": "The defect's energy in the perfect crystal less that at its best place found at the core, each over the same cell without it, so that a positive value means attraction. The defect is defined by the atoms added and removed, and may take any shape.", "cell": "A periodic cell of 414 atoms, 8.5 Å long along the line, has two straight dislocations of opposite sign. Each lies 19 Å from the nearest other, and the cell was strained to cancel its mean normal stresses across the line, which leaves shear stresses of up to 0.2 GPa. One dislocation takes the defect.", "method": "Plane-wave PAW DFT in our DFT code, at 0 K, with no vibrations or spin–orbit coupling. Every run has a cutoff of 330 eV (the middle of its fade, and below the program's default for many elements) and Gaussian smearing of 0.25 eV. PBEsol relaxed the structures, at its own lattice. The values in r²SCAN and RPBE are single points on those, scaled to each one's own volume. Each supercell's energy follows our DFT code's search for lower electronic states, magnetic ones included. The reference is a perfect supercell of 216 atoms with the same length along the line. Forces are under 0.02 eV/Å, with the atoms over 11 Å across the line from the defect held, on a 1×1×2 k-mesh that is shifted by a quarter step. Half-shifted meshes of 2×2×7 and 3×3×7 in the two cells, run from the same moments with no new search, change PBEsol's binding by +0.02 eV, which is added to each method's value. They also decide between places within 0.08 eV.", "search": "At the core the learned potential PET-MAD made 88 relaxations, from unlike hollows and other places and from random leaps. DFT relaxed 4 structures: the lowest of those. The perfect crystal was searched likewise, with 1 in DFT.", "known_errors": "This kind of calculation narrowly missed its check against measurements. r²SCAN gave 9 of 13 bindings within a factor of 1.5 (median error 18%), while H in Al, N in Fe, O in Ta and Ag in Al were 36 to 70% too weak. Differences between like cases had 13 of 16 signs right, but a median error of 53%, where 50% was allowed. That covers only the hosts Al, Fe, Ni, Cu, Ag, Ta and W. In a test with embedded-atom potentials, this cell bound a vacancy 14% more strongly in W and 15% more strongly in Fe than a cell over twice as wide. In 5 DFT repeats, a line at least half as long again changed the binding by 0.015 eV (3%) on average. In 11 random cases, a search twice as wide and from another seed changed none by over 0.03 eV (3%). On nine bindings in Al, Cu, Mo and W, eight of them in smaller cells, r²SCAN in VASP differed by 0.012 eV (2%) on average, and by at most 0.035 eV (9%). On 27 in Al, Nb and Ta it differed by 0.029 eV (4%) on average, and most for Fe, whose moments differed too: by 0.12 eV (14%) in Ta, and by 0.23 eV in Nb, where our DFT code found no binding. In 58 tests of r²SCAN, PBEsol and RPBE on small cells, these settings gave forces within 0.5% of those at 600 eV with the default cores.", "binding_energy_eV": {"PBEsol": 0.16, "r²SCAN": 0.14, "RPBE": 0.14}, "agreement": "All find attraction. They span 0.02 eV, or 14% of their mean size.", "by_place": {"about": "PBEsol's binding at each unlike place that it relaxed, on the relaxations' mesh, plus the finer meshes' change of the best place's binding. So the other rows can be 0.1 eV off.", "columns": ["x from the core's middle (Å)", "y", "the clean site's volume (% over the crystal's)", "nearest atoms", "binding (eV)"], "rows": [[0.3, 2.3, 5.5, "4 Nb at 1.96–1.99 Å", 0.16], [0.0, 2.8, 7.8, "4 Nb at 1.97 Å", 0.13], [-0.4, 1.2, 4.2, "4 Nb at 1.97–2.06 Å", 0.09], [-3.3, 1.5, 4.8, "4 Nb at 1.94–1.99 Å", 0.09]]}, "structures_in_PBEsol": {"about": "Of the main states. Atoms are given in Å from the guest, with z along the line, and at the core y normal to {110}. The crystal's nearest neighbours are 2.83 Å apart. An interstitial's clean site is the six nearest atoms of the clean cell. A Löwdin charge depends on its basis, and suits only a comparison of the two places.", "clean_core": {"atoms_unlike_the_crystal's_by_common_neighbour_analysis_in_2.83_ang_of_line": {"other": 4}}, "at_the_core": {"ang_from_the_core's_middle": 2.3, "side": "away from the extra half-plane (stretched)", "clean_site's_Voronoi_volume_percent_over_the_crystal's": 5.5, "nearest_atoms": "4 Nb at 1.96–1.99 Å", "host_atoms_that_moved_over_0.3_bonds": 0, "Lowdin_charge_e": -0.14, "moment_added_to_the_cell_muB": 0.0, "atoms": ["H 0.00 0.00 0.00", "Nb 1.26 -0.42 -1.45", "Nb -0.32 1.84 -0.63", "Nb 1.26 -0.42 1.47", "Nb -1.93 -0.43 0.18", "Nb -0.32 1.81 2.24", "Nb 0.87 -2.94 -0.14", "Nb 2.53 1.89 0.45", "Nb -1.86 -0.42 -2.67", "Nb -1.50 -2.94 -1.09", "Nb -1.84 -0.41 3.03", "Nb -1.50 -2.93 1.75", "Nb -3.16 1.87 1.16", "Nb -0.32 1.81 -3.45", "Nb 2.52 1.88 -2.39", "Nb -3.15 1.88 -1.68", "Nb 0.87 -2.93 2.70", "Nb 4.13 -0.21 -0.40"]}, "in_the_perfect_crystal": {"nearest_atoms": "4 Nb at 1.90–1.91 Å", "host_atoms_that_moved_over_0.3_bonds": 0, "Lowdin_charge_e": -0.11, "moment_added_to_the_cell_muB": 0.0, "atoms": ["H 0.00 0.00 0.00", "Nb 0.34 1.81 0.48", "Nb 1.74 -0.61 -0.49", "Nb -1.04 -0.61 1.48", "Nb -1.04 -0.60 -1.48", "Nb -2.35 1.74 -0.48", "Nb 1.68 -0.58 2.38", "Nb 0.34 -2.91 0.47", "Nb 0.34 1.75 -2.38", "Nb 3.01 1.74 1.42", "Nb 0.34 1.74 3.31", "Nb -2.35 1.74 2.36", "Nb 3.01 1.73 -1.42", "Nb 1.68 -0.59 -3.31", "Nb -3.68 -0.58 0.48", "Nb 0.33 -2.90 -2.37", "Nb -2.35 -2.90 -0.48"]}}, "run_times": ["PBEsol relaxation of the host alone in the dipole's cell, with a search for lower electronic states, in our DFT code (414 atoms): 89 s on one H100.", "a search of a defect's sites and shapes, with the learned potential PET-MAD, 2 runs (216 to 414 atoms): 129 to 355 s each on 16 vCPUs (AMD EPYC).", "PBEsol relaxation of the defect in the dipole's cell, with a search for lower electronic states, in our DFT code, 4 runs (415 atoms): 83 to 88 s each on one H100.", "PBEsol single point of the host alone in the dipole's cell, on a finer mesh, in our DFT code (414 atoms): 35 s on one H100.", "PBEsol single point of the defect in the dipole's cell, on a finer mesh, in our DFT code, 3 runs (415 atoms): 31 to 32 s each on one H100.", "r²SCAN single point of the defect in the dipole's cell, with a search for lower electronic states, in our DFT code (415 atoms): 127 s on one H100.", "r²SCAN single point of the host alone in the dipole's cell, with a search for lower electronic states, in our DFT code (414 atoms): 125 s on one H100.", "RPBE single point of the defect in the dipole's cell, with a search for lower electronic states, in our DFT code (415 atoms): 81 s on one H100.", "RPBE single point of the host alone in the dipole's cell, with a search for lower electronic states, in our DFT code (414 atoms): 71 s on one H100.", "PBEsol relaxation of the host alone in the perfect supercell, with a search for lower electronic states, in our DFT code (216 atoms): 707 s on 16 vCPUs (AMD EPYC).", "PBEsol relaxation of the defect in the perfect supercell, with a search for lower electronic states, in our DFT code (217 atoms): 33 s on one H100.", "PBEsol single point of the host alone in the perfect supercell, on a finer mesh, in our DFT code (216 atoms): 22 s on one H200.", "PBEsol single point of the defect in the perfect supercell, on a finer mesh, in our DFT code (217 atoms): 19 s on one H100.", "r²SCAN single point of the defect in the perfect supercell, with a search for lower electronic states, in our DFT code (217 atoms): 44 s on one H100.", "r²SCAN single point of the host alone in the perfect supercell, with a search for lower electronic states, in our DFT code (216 atoms): 1,597 s on 16 vCPUs (AMD EPYC).", "RPBE single point of the defect in the perfect supercell, with a search for lower electronic states, in our DFT code (217 atoms): 30 s on one H100.", "RPBE single point of the host alone in the perfect supercell, with a search for lower electronic states, in our DFT code (216 atoms): 891 s on 16 vCPUs (AMD EPYC)."]}